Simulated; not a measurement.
{"property": "nucleation of a metal on a surface: a small cluster, flat against heaped", "metal": "Ta", "atoms": 3, "substrate": "Al(111)", "series": ["Ta clusters on Al(111), by the number of atoms", "Clusters of 3 atoms on Al(111), by the metal", "Clusters of 3 Ta atoms, by the substrate"], "slab": "The slab was cut from the bulk crystal, and its lowest 32 atoms are held. Its cell has 64 atoms.", "method": "Plane-wave PAW DFT in our DFT code, with a dipole correction, a 3×3 k-mesh and 0.15 eV of Gaussian smearing, from which the energies are extrapolated to none. r²SCAN+rVV10 (cutoff 450 eV) chose the structures. RPBE (420 eV) and PBEsol (420 eV) relaxed those again wherever they give a value, with no wider search. Each of these has its own lattice constant. In our DFT code each final energy had a search for lower electronic states with collinear spins, which doesn't try every magnetic order. There is no spin–orbit, zero-point or thermal term, and no vibrations were calculated. The free atom is in each method's lowest state, which needn't be the real atom's.", "search": "The learned potentials PET-MAD-S v1.6.0 and PET-OMat-S v1.0.0 (with D3) relaxed 200 random, grown and altered starts, and any that split or came within 4.3 Å of its periodic image was dropped. r²SCAN+rVV10 at 450 eV on a 2×2 k-mesh shifted off Γ began to relax 2 of their low structures, and went on with 1, of which 1 had the full settings. A potential also chose some of the relaxations' steps, but every structure here ends on DFT's own forces (at most 0.06 eV/Å, or 0.08 in the other relaxed methods).", "definitions": "A cluster is heaped if an atom sits on top of others, or stands over 1.2 Å above one and clearly further from the slab, so an upright one counts. Any other is called flat, and can be tilted, puckered or even three-dimensional. Either may be a saddle. One under which a bond of the slab has parted counts apart, as reacted. Reactions, alloying and defects weren't searched for. But for their difference, the energies are of the lower of flat and heaped, and a positive binding is a gain.", "known_errors": "This method missed our own marks against measurements. In r²SCAN+rVV10, dimers' binding on metals had a median error of 47% (0.09 eV; always guessing the measured median gives 34%), too strong in 6 of 14, with the right sign in 10 of 11 changes over 0.1 eV. Lone atoms' binding, nearly all on metals, had a median error of 26% (0.53 eV; always guessing the measured median gives 15%), too strong in 21 of 26, with the right sign in 48 of 62 changes over 0.1 eV. Whether the flat cluster of six is the lower gave the observed wetting in 50 of 59 pairs, and wrongly said 'wets' in 9 and 'does not wet' in 0, while guessing that metals alone are wetted gets 50. No nitride, silica or passivated face was among these. A search of twice the effort from another seed, on 25 random pairs of this sort, ended over 0.1 eV lower for 8 of 129 structures and as much higher for 1 (by at most 1.2 eV, or 11% of that one's binding against free atoms). It found 6 forms that the first hadn't, and missed 3. With a denser mesh (and a metal one layer thicker) or a wider sheet, the binding per atom of 12 clusters of four against free atoms moved by at most 0.09 eV (2%). Heaped less flat moved by at most 0.11 eV (10% of its mean size), but for one case whose new search missed the lowest heap, by 2.0 eV.", "doubts": ["Some of these results are doubtful; see the notes after them."], "energies_eV": {"binding per atom, against lone adatoms": {"r²SCAN+rVV10": 1.82, "RPBE": 1.63, "PBEsol": 1.78}, "binding of the last atom, against a lone adatom": {"r²SCAN+rVV10": 2.84, "RPBE": 2.48, "PBEsol": 2.69}, "energy per atom over the bulk metal": {"r²SCAN+rVV10": 2.19, "RPBE": 1.82, "PBEsol": 2.05}, "binding per atom, against free atoms": {"r²SCAN+rVV10": 6.12, "RPBE": 5.65, "PBEsol": 6.88}}, "agreement_on_the_sign": {"binding per atom, against lone adatoms": "all 3 methods agree"}, "forms_not_found": {"heaped": "The potentials' search gave no heaped structure, so DFT tried none."}, "structures_in_r²SCAN+rVV10": {"surface_cell_ang": [[11.28, 0.0], [5.64, 9.77]], "flat": {"shape": "planar", "raised_atoms": 0, "distances_between_neighbours_ang": [2.56, 2.57, 2.57], "each_atom's_nearest_in_the_slab_ang": ["Al 2.64, Al 2.70, Al 2.81, Al 2.83", "Al 2.64, Al 2.70, Al 2.81, Al 2.83", "Al 2.64, Al 2.70, Al 2.81, Al 2.83"], "heights_over_the_clean_slab's_highest_atom_but_H_ang": [2.02, 2.02, 2.02], "largest_move_of_a_slab_atom_but_H_ang": 0.56, "atoms'_Hirshfeld_moments_muB": [0.0, 0.0, 0.0], "moment_of_the_cell_muB": 0.0, "work_function_eV": 3.73, "binding_within_the_cluster_lifted_off_and_frozen_eV": 9.0, "binding_of_that_frozen_cluster_to_the_slab_eV": 9.36, "distance_to_its_periodic_image_ang": 9.1, "atoms_from_its_middle_ang": ["Ta -1.48 0.02 0.00", "Ta 0.76 1.27 0.00", "Ta 0.72 -1.29 0.00"], "nearest_slab_atoms_ang": ["Al -2.91 0.00 -2.23", "Al 1.46 2.51 -2.23", "Al 1.45 -2.52 -2.22", "Al 0.00 0.00 -2.26", "Al -1.37 2.41 -1.46", "Al 2.78 -0.02 -1.45", "Al -1.40 -2.40 -1.46"]}}, "lone_adatom": {"binding_against_the_free_atom_eV": {"r²SCAN+rVV10": 4.3, "RPBE": 4.02, "PBEsol": 5.09}, "in_r²SCAN+rVV10": {"each_atom's_nearest_in_the_slab_ang": ["Al 2.52, Al 2.52, Al 2.69, Al 2.83"], "heights_over_the_clean_slab's_highest_atom_but_H_ang": [1.78], "largest_move_of_a_slab_atom_but_H_ang": 0.39, "atoms'_Hirshfeld_moments_muB": [0.9], "moment_of_the_cell_muB": 1.0, "work_function_eV": 3.74}}, "free_atom's_unpaired_electrons": {"r²SCAN+rVV10": 3.0, "RPBE": 3.0, "PBEsol": 3.0, "r²SCAN+rVV10 in VASP": 3.0}, "bulk_metal_cohesive_energy_eV": {"r²SCAN+rVV10": 8.31, "RPBE": 7.48, "PBEsol": 8.93}, "clean_slab_in_r²SCAN+rVV10": {"work_function_eV": 4.14}, "other_runs": "Those of the lone adatom, the clean slab and the other references are in this pair's record of two atoms, and each smaller cluster's in its own.", "notes_on_the_results": {"doubts": ["No structure on an intact surface was found with 2 Ta, so the energies use the reacted one, and include its reaction."]}, "run_times": ["search for a cluster's structures on the learned potential PET-MAD-S v1.6.0 (67 atoms): 642 s on 8 vCPUs (AMD EPYC).", "search for a cluster's structures on the learned potential PET-OMat-S v1.0.0 (67 atoms): 233 s on 8 vCPUs (AMD EPYC).", "r²SCAN+rVV10 points of a first look at a cluster (first steps chosen on PET-MAD-S v1.6.0, corrected to them), in our DFT code (67 atoms): 67 s on 8 vCPUs (AMD EPYC 9755).", "r²SCAN+rVV10 points of a first look at a cluster (first steps chosen on PET-OMat-S v1.0.0, corrected to them), in our DFT code (67 atoms): 79 s on 8 vCPUs (AMD EPYC 9755).", "r²SCAN+rVV10 points that relax a cluster, with the search for lower states (first steps chosen on PET-OMat-S v1.0.0, corrected to them), in our DFT code (67 atoms): 340 s on 16 vCPUs (Intel Xeon).", "RPBE points that relax a cluster, with the search for lower states (first steps chosen on PET-OMat-S v1.0.0, corrected to them), in our DFT code (67 atoms): 266 s on 16 vCPUs (Intel Xeon).", "PBEsol points that relax a cluster, with the search for lower states (first steps chosen on PET-OMat-S v1.0.0, corrected to them), in our DFT code (67 atoms): 90 s on 16 vCPUs (AMD EPYC).", "r²SCAN+rVV10 single points of a cluster lifted off its slab, with the search for lower states, in our DFT code (3 atoms): 90 s on 8 vCPUs (AMD EPYC 9755)."]}